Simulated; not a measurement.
{"material": "Pmc2₁ InGaN₂(010) [wurtzite (10-10)] on Fm-3m CdO(100)", "family": "junctions of semiconductors and insulators", "design": {"substrate": "CdO", "film": "InGaN2", "fit": 1}, "method": "One abrupt interface between two stoichiometric slabs in vacuum, at 0 K, with the film strained to the substrate. Indices are on the axes of each space group's standard setting. Each crystal was relaxed beforehand in r²SCAN+rVV10 in VASP. The learned potential PET-MAD ranked its faces and endings, and with D3 chose the arrangement, and but for magnetic metals and some other magnets set the film's thinning and inner displacements and each slab's far face, which DFT holds as they are. r²SCAN+rVV10 in our DFT code (PAW, 480 eV, dipole correction) relaxed up to 6 Å on each side of the interface, and the same atoms of each slab alone, for up to three pairs of endings. The values are those of the pair with the highest work of separation less the cost of its two cuts, which is the potential's less what the bare slabs gain in DFT. Band edges are those of the unstrained bulk crystals in HSE06, plus any spin–orbit shift from r²SCAN in VASP, lined up by the atoms' potentials in each slab's middle, and followed to the interface along any field there.", "check_against_measurements": {"summary": "The valence offsets were compared with published measurements on 103 pairs, whatever face was measured, and the conduction offsets on 40, many of them derived from measured gaps. They were 0.91 and 0.93 eV off (root mean square). Half of the valence offsets were within 0.38 eV, but 19 missed by over 1 eV, and the worst by 3.9 eV. Sorted afterwards, those with a face that is said to be made neutral by a partly filled plane, or with a warning of a field, did no better than predicting no change, and those with a gap of over 6 eV were about 1.2 eV off. The work and the dipole are unchecked. About a fifth of the library was added after this comparison: most of its magnets, ordered alloys and semimetals, every crystal of over 24 atoms, and those with Pr, Nd or a noble gas.", "properties": {"valence offset": {"bar": "missed, with a mean error in a change of 0.92 eV, against a bar of 0.35 and 1.76 for predicting no change", "least_change_taken_as_resolved": "0.95 eV"}, "conduction offset": {"bar": "missed, with a mean error in a change of 0.70 eV, against a bar of 0.35 and 1.42 for predicting no change", "least_change_taken_as_resolved": "0.95 eV"}}}, "known_limit": "Our DFT code often warns that a k-mesh, which is shifted off Γ, lacks the crystal's symmetry. For 107 bulk crystals with that warning, the HSE06 gaps were within 0.1 eV of VASP's. Its effect on the slabs is untested.", "warnings": ["Under this face, InGaN₂'s ordered cell has planes with unlike shares of In and Ga, where a random alloy's are alike. So its bare levels and the values belong to this ordering and ending, and needn't be the alloy's.", "InGaN₂ is a small ordered cell, which stands for a crystal whose mixed atoms are usually disordered. Its gap and band edges may differ from a random one's by a few tenths of an eV.", "Nothing tests how far the two crystals would react in time, or whether this interface could be grown. Other faces, endings or oxygen contents can give very different values."], "caution": "Some of these results are doubtful; see the notes after them.", "substrate": {"formula": "CdO", "space_group": "Fm-3m", "lattice_lengths_A": [4.706, 4.706, 4.706], "face": "(100)", "cells_in_the_ending": 1, "outer_planes_before_relaxing": "CdO, CdO at 2.4 Å", "on_the_relaxed_bare_face": "each element's outermost atom lies at a depth of 0.0 Å for O and 0.0 Å for Cd", "hse06_gap_eV": 0.88, "r2scan_rvv10_gap_without_spin_orbit_coupling_eV": 0.06, "spin_orbit_coupling_included": true, "bare_ionisation_energy_eV": 5.72, "bare_electron_affinity_eV": 4.84}, "film": {"formula": "InGaN2", "space_group": "Pmc2_1", "lattice_lengths_A": [3.341, 5.848, 5.45], "face": "(010)", "cells_in_the_ending": 1, "outer_planes_before_relaxing": "InN, GaN at 1.0 Å, GaN at 2.8 Å", "on_the_relaxed_bare_face": "each element's outermost atom lies at a depth of 0.0 Å for N, 0.2 Å for In and 0.8 Å for Ga", "note": "The lattice lengths are the unstrained crystal's, and the bare levels the strained film's.", "hse06_gap_eV": 1.59, "r2scan_rvv10_gap_without_spin_orbit_coupling_eV": 0.82, "spin_orbit_coupling_included": true, "bare_ionisation_energy_eV": 5.88, "bare_electron_affinity_eV": 4.28}, "fit": "3 cells of InGaN₂(010) on 5 of CdO(100), with [100] along [011], in 55.4 Å² and 196 atoms; the film is strained by +1.8% and −0.4% in the plane and −0.4% along its normal", "values": {"valence_offset_eV": 0.93, "conduction_offset_eV": 1.65, "work_of_separation_J_per_m2": 1.46, "shortest_distance_across_A": 2.2, "interface_dipole_eV": 1.09, "alignment": "a broken gap (type III), with the lower conduction edge in CdO and the higher valence edge in InGaN₂"}, "standard_errors": {"work_of_separation_J_per_m2": 0.02, "valence_offset_eV": 0.2, "conduction_offset_eV": 0.2, "interface_dipole_eV": 0.38, "shortest_distance_across_A": 0.12}, "definitions": {"valence_offset_eV": "The film's valence edge less the substrate's.", "conduction_offset_eV": "The film's conduction edge less the substrate's.", "work_of_separation_J_per_m2": "The energy to part the interface into two relaxed slabs, with the film still strained.", "shortest_distance_across_A": "The shortest distance between an atom of the substrate and one of the film.", "interface_dipole_eV": "How far joining raises the film's levels against the substrate's, from where a common vacuum level puts them.", "standard_errors": "Rough allowances for tied endings, a field in a slab, charge in r²SCAN's bands or a semimetal's gap on the k-mesh. They aren't statistical, and leave out the method's own error."}, "search": ["the learned potential PET-MAD, with D3's dispersion, relaxed 32 placings of 2 pairs of endings, and has a work of separation of 1.41 J/m² for this one", "CdO ends, before relaxing and in one cell of its face, in CdO, CdO at 2.4 Å", "InGaN₂ ends, before relaxing and in one cell of its face, in InN, GaN at 1.0 Å, GaN at 2.8 Å", "InGaN₂'s indices are on its ordered cell's axes, and its (010) is the (10-10) face of its parent wurtzite"], "other_endings": ["in the same DFT with InGaN₂ ending in GaN, InN at 1.0 Å, which ranks 0.05 J/m² behind: valence offset +0.90 eV, conduction offset +1.61 eV, dipole +1.73 eV and work of separation 1.42 J/m², with a bare ionisation energy of 6.55 eV for InGaN₂ and Ga–O nearest across (its joined cell's furthest atom, of O, moved 0.91 Å; less sure, for a field in a slab and charge in r²SCAN's own bands)", "another pair of endings ties with the first, in this ranking or in the potential's alone, so its values could have come first"], "bonding": "shortest distance across 2.20 Å (In–O, the film's atom first); contacts within 1.17 times their covalent radii and 0.7 Å of both atoms' shortest: In–O 5.4 per nm² at 2.20–2.25 Å, N–Cd 3.6 per nm² at 2.21–2.41 Å, In–Cd 1.8 per nm² at 2.90 Å", "structure": {"cell_A": [[3.327, 0.0, 0.0], [0.0, 16.637, 0.0], [0.0, 0.0, 60.48]], "symbols": "Cd O Cd O Cd O Cd O Cd O Cd O Cd O Cd O Cd O Cd O Cd O Cd O Cd O Cd O Cd O Cd O Cd O Cd O Cd O Cd O Cd O Cd O Cd O Cd O Cd O Cd O Cd O Cd O Cd O Cd O Cd O Cd O Cd O Cd O Cd O Cd O Cd O Cd O Cd O Cd O Cd O Cd O Cd O Cd O Cd O Cd O Cd O Cd O Cd O Cd O In N Ga N N Ga N In In N Ga N N Ga N In In N Ga N N Ga N In In N Ga N N Ga N In In N Ga N N Ga N In In N Ga N N Ga N In In N Ga N N Ga N In In N Ga N N Ga N In In N Ga N N Ga N In In N Ga N N Ga N In In N Ga N N Ga N In In N Ga N N Ga N In", "substrate_atoms": 100, "positions_from_the_learned_potential_A": [[1.66, 1.66, 7.88], [3.33, 16.64, 7.87], [3.32, 16.63, 10.2], [1.66, 1.66, 10.21], [1.66, 1.66, 12.54], [0.0, 0.0, 12.54], [0.0, 0.0, 14.89], [1.66, 1.66, 14.89], [1.66, 1.66, 17.25], [0.0, 0.0, 17.25], [0.0, 0.0, 19.6], [1.66, 1.66, 19.6], [1.66, 1.66, 21.95], [0.0, 0.0, 21.95], [0.0, 0.0, 24.3], [1.66, 1.66, 24.3], [1.67, 1.59, 26.55], [0.0, 16.56, 26.71], [0.06, 0.13, 29.14], [1.74, 1.62, 28.74], [1.66, 4.99, 7.88], [3.33, 3.33, 7.87], [3.32, 3.33, 10.2], [1.66, 4.99, 10.21], [1.66, 4.99, 12.54], [0.0, 3.33, 12.54], [0.0, 3.33, 14.89], [1.66, 4.99, 14.89], [1.66, 4.99, 17.25], [0.0, 3.33, 17.25], [0.0, 3.33, 19.6], [1.66, 4.99, 19.6], [1.66, 4.99, 21.95], [0.0, 3.33, 21.95], [0.0, 3.33, 24.3], [1.66, 4.99, 24.3], [1.69, 5.01, 26.71], [0.01, 3.44, 26.59], [3.29, 3.16, 28.84], [1.56, 4.58, 29.39], [1.66, 8.32, 7.88], [3.33, 6.65, 7.87], [3.32, 6.65, 10.2], [1.66, 8.32, 10.21], [1.66, 8.32, 12.54], [0.0, 6.65, 12.54], [0.0, 6.65, 14.89], [1.66, 8.32, 14.89], [1.66, 8.32, 17.25], [0.0, 6.65, 17.25], [0.0, 6.65, 19.6], [1.66, 8.32, 19.6], [1.66, 8.32, 21.95], [0.0, 6.65, 21.95], [0.0, 6.65, 24.3], [1.66, 8.32, 24.3], [1.67, 8.29, 26.67], [0.05, 6.67, 27.12], [0.55, 6.7, 29.36], [1.43, 8.78, 29.53], [1.66, 11.64, 7.88], [3.33, 9.98, 7.87], [3.32, 9.98, 10.2], [1.66, 11.64, 10.21], [1.66, 11.65, 12.54], [0.0, 9.98, 12.54], [0.0, 9.98, 14.89], [1.66, 11.65, 14.89], [1.66, 11.65, 17.25], [0.0, 9.98, 17.25], [0.0, 9.98, 19.6], [1.66, 11.65, 19.6], [1.66, 11.65, 21.95], [0.0, 9.98, 21.95], [0.0, 9.98, 24.3], [1.66, 11.65, 24.3], [1.64, 11.73, 26.53], [3.32, 9.84, 26.58], [3.19, 10.14, 28.81], [1.68, 11.7, 28.68], [1.66, 14.97, 7.88], [3.33, 13.31, 7.87], [3.32, 13.31, 10.2], [1.66, 14.97, 10.21], [1.66, 14.97, 12.54], [0.0, 13.31, 12.54], [0.0, 13.31, 14.89], [1.66, 14.97, 14.89], [1.66, 14.97, 17.25], [0.0, 13.31, 17.25], [0.0, 13.31, 19.6], [1.66, 14.97, 19.6], [1.66, 14.97, 21.95], [0.0, 13.31, 21.95], [0.0, 13.31, 24.3], [1.66, 14.97, 24.3], [1.65, 14.96, 26.71], [3.31, 13.39, 26.66], [3.31, 13.14, 29.19], [1.4, 14.87, 29.44], [0.76, 12.62, 52.38], [0.76, 14.65, 52.61], [2.43, 15.19, 51.79], [2.42, 0.51, 51.59], [2.42, 14.36, 49.93], [2.42, 12.42, 49.76], [0.76, 0.72, 48.92], [0.76, 15.17, 48.87], [0.76, 12.41, 46.84], [0.76, 14.6, 46.78], [2.42, 15.18, 45.87], [2.42, 0.5, 45.78], [2.42, 14.36, 44.1], [2.42, 12.4, 44.01], [0.76, 0.73, 43.1], [0.76, 15.18, 43.04], [0.76, 12.41, 41.02], [0.76, 14.6, 40.95], [2.42, 15.18, 40.05], [2.42, 0.5, 39.95], [2.42, 14.36, 38.28], [2.42, 12.4, 38.18], [0.76, 0.73, 37.27], [0.76, 15.18, 37.21], [0.74, 12.42, 35.18], [0.78, 14.6, 35.15], [2.45, 15.18, 34.25], [2.4, 0.5, 34.1], [2.51, 14.29, 32.52], [2.38, 12.34, 32.34], [0.68, 0.64, 31.44], [0.87, 15.15, 31.52], [0.76, 7.08, 52.38], [0.76, 9.1, 52.61], [2.43, 9.64, 51.79], [2.42, 11.6, 51.59], [2.42, 8.82, 49.93], [2.42, 6.87, 49.76], [0.76, 11.81, 48.92], [0.76, 9.62, 48.87], [0.76, 6.87, 46.84], [0.76, 9.05, 46.78], [2.42, 9.63, 45.87], [2.42, 11.59, 45.78], [2.42, 8.82, 44.1], [2.42, 6.86, 44.01], [0.76, 11.83, 43.1], [0.76, 9.64, 43.04], [0.76, 6.87, 41.02], [0.76, 9.05, 40.95], [2.42, 9.63, 40.05], [2.42, 11.59, 39.95], [2.42, 8.82, 38.28], [2.42, 6.86, 38.18], [0.76, 11.83, 37.27], [0.76, 9.64, 37.21], [0.75, 6.85, 35.19], [0.78, 9.03, 35.16], [2.45, 9.64, 34.28], [2.4, 11.58, 34.17], [2.5, 8.84, 32.53], [2.39, 6.91, 32.39], [0.69, 11.81, 31.46], [0.86, 9.66, 31.49], [0.76, 1.53, 52.38], [0.76, 3.56, 52.61], [2.43, 4.1, 51.79], [2.42, 6.05, 51.59], [2.42, 3.27, 49.93], [2.42, 1.33, 49.76], [0.76, 6.27, 48.92], [0.76, 4.08, 48.87], [0.76, 1.32, 46.84], [0.76, 3.51, 46.78], [2.42, 4.09, 45.87], [2.42, 6.05, 45.78], [2.42, 3.27, 44.1], [2.42, 1.31, 44.01], [0.76, 6.28, 43.1], [0.76, 4.09, 43.04], [0.76, 1.32, 41.02], [0.76, 3.51, 40.95], [2.42, 4.09, 40.05], [2.42, 6.05, 39.95], [2.42, 3.27, 38.28], [2.42, 1.31, 38.18], [0.76, 6.28, 37.27], [0.76, 4.09, 37.21], [0.74, 1.3, 35.16], [0.78, 3.49, 35.12], [2.45, 4.07, 34.22], [2.41, 6.03, 34.15], [2.5, 3.26, 32.41], [2.37, 1.27, 32.25], [0.7, 6.36, 31.55], [0.88, 4.23, 31.46]], "relaxed_positions_A": [[1.66, 1.66, 7.88], [3.33, 16.64, 7.87], [3.32, 16.63, 10.2], [1.66, 1.66, 10.21], [1.66, 1.66, 12.54], [0.0, 0.0, 12.54], [0.0, 0.0, 14.89], [1.66, 1.66, 14.89], [1.66, 1.66, 17.25], [0.0, 0.0, 17.25], [0.0, 0.0, 19.6], [1.66, 1.66, 19.6], [1.66, 1.66, 21.95], [0.0, 0.0, 21.95], [0.0, 0.0, 24.3], [1.66, 1.66, 24.3], [1.66, 1.58, 26.55], [-0.0, 16.56, 26.69], [0.04, 0.12, 29.15], [1.72, 1.62, 28.72], [1.66, 4.99, 7.88], [3.33, 3.33, 7.87], [3.32, 3.33, 10.2], [1.66, 4.99, 10.21], [1.66, 4.99, 12.54], [0.0, 3.33, 12.54], [0.0, 3.33, 14.89], [1.66, 4.99, 14.89], [1.66, 4.99, 17.25], [0.0, 3.33, 17.25], [0.0, 3.33, 19.6], [1.66, 4.99, 19.6], [1.66, 4.99, 21.95], [0.0, 3.33, 21.95], [0.0, 3.33, 24.3], [1.66, 4.99, 24.3], [1.68, 5.0, 26.74], [0.01, 3.44, 26.57], [3.28, 3.15, 28.84], [1.56, 4.59, 29.33], [1.66, 8.32, 7.88], [3.33, 6.65, 7.87], [3.32, 6.65, 10.2], [1.66, 8.32, 10.21], [1.66, 8.32, 12.54], [0.0, 6.65, 12.54], [0.0, 6.65, 14.89], [1.66, 8.32, 14.89], [1.66, 8.32, 17.25], [0.0, 6.65, 17.25], [0.0, 6.65, 19.6], [1.66, 8.32, 19.6], [1.66, 8.32, 21.95], [0.0, 6.65, 21.95], [0.0, 6.65, 24.3], [1.66, 8.32, 24.3], [1.67, 8.29, 26.68], [0.03, 6.67, 27.09], [0.52, 6.7, 29.35], [1.43, 8.77, 29.48], [1.66, 11.64, 7.88], [3.33, 9.98, 7.87], [3.32, 9.98, 10.2], [1.66, 11.64, 10.21], [1.66, 11.65, 12.54], [0.0, 9.98, 12.54], [0.0, 9.98, 14.89], [1.66, 11.65, 14.89], [1.66, 11.65, 17.25], [0.0, 9.98, 17.25], [0.0, 9.98, 19.6], [1.66, 11.65, 19.6], [1.66, 11.65, 21.95], [0.0, 9.98, 21.95], [0.0, 9.98, 24.3], [1.66, 11.65, 24.3], [1.64, 11.75, 26.53], [3.32, 9.84, 26.56], [3.18, 10.13, 28.79], [1.69, 11.7, 28.67], [1.66, 14.97, 7.88], [3.33, 13.31, 7.87], [3.32, 13.31, 10.2], [1.66, 14.97, 10.21], [1.66, 14.97, 12.54], [0.0, 13.31, 12.54], [0.0, 13.31, 14.89], [1.66, 14.97, 14.89], [1.66, 14.97, 17.25], [0.0, 13.31, 17.25], [0.0, 13.31, 19.6], [1.66, 14.97, 19.6], [1.66, 14.97, 21.95], [0.0, 13.31, 21.95], [0.0, 13.31, 24.3], [1.66, 14.97, 24.3], [1.65, 14.95, 26.77], [3.31, 13.39, 26.63], [3.33, 13.11, 29.29], [1.45, 14.87, 29.4], [0.77, 12.62, 52.37], [0.77, 14.64, 52.6], [2.44, 15.18, 51.77], [2.44, 0.5, 51.57], [2.44, 14.36, 49.92], [2.44, 12.42, 49.75], [0.77, 0.72, 48.9], [0.77, 15.16, 48.86], [0.77, 12.41, 46.83], [0.77, 14.59, 46.77], [2.43, 15.17, 45.86], [2.43, 0.5, 45.76], [2.43, 14.36, 44.09], [2.43, 12.4, 43.99], [0.77, 0.73, 43.09], [0.77, 15.18, 43.02], [0.77, 12.41, 41.0], [0.77, 14.59, 40.94], [2.43, 15.17, 40.03], [2.43, 0.5, 39.94], [2.43, 14.36, 38.26], [2.43, 12.4, 38.17], [0.77, 0.73, 37.26], [0.77, 15.18, 37.2], [0.75, 12.42, 35.18], [0.79, 14.6, 35.13], [2.46, 15.18, 34.23], [2.41, 0.5, 34.08], [2.53, 14.3, 32.5], [2.38, 12.34, 32.33], [0.69, 0.65, 31.41], [0.89, 15.16, 31.51], [0.77, 7.07, 52.37], [0.77, 9.1, 52.6], [2.44, 9.64, 51.77], [2.44, 11.59, 51.57], [2.44, 8.81, 49.92], [2.44, 6.87, 49.75], [0.77, 11.81, 48.9], [0.77, 9.62, 48.86], [0.77, 6.86, 46.83], [0.77, 9.05, 46.77], [2.43, 9.63, 45.86], [2.43, 11.59, 45.76], [2.43, 8.81, 44.09], [2.43, 6.85, 43.99], [0.77, 11.82, 43.09], [0.77, 9.63, 43.02], [0.77, 6.86, 41.0], [0.77, 9.05, 40.94], [2.43, 9.63, 40.03], [2.43, 11.59, 39.94], [2.43, 8.81, 38.26], [2.43, 6.85, 38.17], [0.77, 11.82, 37.26], [0.77, 9.63, 37.2], [0.75, 6.85, 35.18], [0.79, 9.03, 35.14], [2.46, 9.64, 34.26], [2.41, 11.58, 34.15], [2.51, 8.85, 32.5], [2.39, 6.92, 32.38], [0.69, 11.82, 31.42], [0.87, 9.66, 31.46], [0.77, 1.52, 52.37], [0.77, 3.55, 52.6], [2.44, 4.09, 51.77], [2.44, 6.05, 51.57], [2.44, 3.27, 49.92], [2.44, 1.32, 49.75], [0.77, 6.26, 48.9], [0.77, 4.07, 48.86], [0.77, 1.32, 46.83], [0.77, 3.5, 46.77], [2.43, 4.08, 45.86], [2.43, 6.04, 45.76], [2.43, 3.27, 44.09], [2.43, 1.31, 43.99], [0.77, 6.27, 43.09], [0.77, 4.09, 43.02], [0.77, 1.32, 41.0], [0.77, 3.5, 40.94], [2.43, 4.08, 40.03], [2.43, 6.04, 39.94], [2.43, 3.27, 38.26], [2.43, 1.31, 38.17], [0.77, 6.27, 37.26], [0.77, 4.09, 37.2], [0.75, 1.3, 35.15], [0.79, 3.49, 35.1], [2.46, 4.07, 34.2], [2.41, 6.03, 34.13], [2.52, 3.27, 32.38], [2.38, 1.28, 32.23], [0.7, 6.36, 31.52], [0.89, 4.25, 31.45]], "largest_force_eV_per_A": 0.022}, "notes_on_the_results": {"warnings": ["r²SCAN all but closes CdO's gap, so its edges are less sure.", "The slab of InGaN₂ carries a field, by which its levels are put 0.13 eV higher at the interface than in its middle. The values are less sure for that.", "In r²SCAN's narrower gaps the two crystals' bands overlap, so charge that passes between them may make the offsets too small."]}, "run_times": ["structure search with the learned potential PET-MAD and D3 (196 atoms): 373 s on 16 vCPUs (AMD EPYC).", "r²SCAN+rVV10 potentials and edges of a bulk crystal in our DFT code, 2 runs (2 to 8 atoms): 4 to 6 s each on 16 vCPUs (AMD EPYC).", "HSE06 band edges of a bulk crystal in our DFT code, 2 runs (2 to 8 atoms): 5 to 22 s each on 16 vCPUs (AMD EPYC).", "r²SCAN+rVV10 relaxation of a slab in our DFT code, 5 runs (96 to 196 atoms): 117 to 2,462 s each on 16 vCPUs (AMD EPYC, Intel Xeon).", "r²SCAN+rVV10 single point of a slab in our DFT code, 5 runs (96 to 196 atoms): 62 to 437 s each on 16 vCPUs (AMD EPYC, Intel Xeon)."]}